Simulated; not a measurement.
{"property": "segregation of a dopant, solute or vacancy to a planar fault", "host": "Ru", "host_structure": "hcp", "fault": "coherent twin boundary on (1 0 -1 1)", "guest": "Mn on a site of Ru", "series": ["Guests on sites of Ru at the coherent twin boundary on (1 0 -1 1) in hcp Ru"], "definition": "A segregation energy is that of the cell with the guest at a site, less that with it at the reference, 8.4 Å from the fault's middle. A negative one means that the fault binds the guest. The crystal is mirrored across the boundary.", "method": "r²SCAN, with plane waves and PAW, in a fixed periodic cell of 252 sites, in which the faults lie 19 Å apart and the guest 9.7 Å from its images. The learned potential PET-MAD, which knows no charge, relaxed 15 starts, with the guest or its neighbours pushed off each site. r²SCAN relaxed every atom, from each ideal site, keeping each start's symmetry. The plane waves faded out smoothly about a cutoff of 480 eV, with Gaussian smearing of 0.2 eV, and energies are taken to zero width. It was relaxed on 4×3×1 k-points, and its energy is on 7×6×1 (generalised). The DFT code's search for lower electronic states ran on each final structure, on the coarser mesh, and included magnetic ones. PBEsol and RPBE repeated the main sites as single points on r²SCAN's structures, at 360 and 360 eV. The structures were scaled by 0.996 for PBEsol and 1.011 for RPBE, which brings the pure host to that functional's own volume. There is no spin–orbit coupling, and no vibration or temperature. Neighbours are listed out to 3.22 Å, or to 1.22 times the nearest one's distance if that is more.", "known_errors": "These segregation energies haven't been checked against measurements. Wider or longer cells, or denser k-meshes, moved the energies of ten substitutional solutes in nonmagnetic elemental metals by 0.005 eV (5%) on average, and at most by 0.02. Larger cells weren't tried in compounds. A search with three times the starts and no symmetry changed one of 13 cases drawn at random, none of them an interstitial, by over 0.01 eV. That was Ni in TiN, by 0.06, which can leave its site in several directions. A metal's expansion is an estimate, corrected by the finer mesh's stress and a guessed stiffness, and can differ by 0.05 Å from its relaxed structure's.", "doubts": ["Some of these results are doubtful; see the notes after them."], "segregation_energy_on_the_tighter_site_in_the_fault's_middle_plane_eV": {"r2SCAN": -0.223, "PBEsol": -0.306, "RPBE": -0.236}, "agreement": "The methods agree on the sign. They span 0.083, or 33% of their mean size.", "sites": [{"height_ang": 0.0, "segregation_energy_eV": {"r2SCAN": -0.223, "PBEsol": -0.306, "RPBE": -0.236}, "r2SCAN": {"without_the_guest": {"neighbours_ang": "2 Ru at 2.526, 4 Ru at 2.610, 2 Ru at 2.617, 1 Ru at 2.623, 2 Ru at 2.704", "bader_charge_e": 0.0}, "neighbours_ang": "2 Ru at 2.511, 4 Ru at 2.614, 3 Ru at 2.621, 2 Ru at 2.691", "move_off_the_site_ang": 0.01, "bader_charge_e": 0.66, "moment_muB": 2.96, "segregation_on_the_coarser_mesh_eV": -0.237}}, {"height_ang": 0.0, "segregation_energy_eV": {"r2SCAN": -0.04, "PBEsol": 0.104, "RPBE": 0.019}, "r2SCAN": {"without_the_guest": {"neighbours_ang": "2 Ru at 2.617, 1 Ru at 2.623, 2 Ru at 2.704, 4 Ru at 2.726, 4 Ru at 2.886", "bader_charge_e": 0.0}, "neighbours_ang": "3 Ru at 2.613, 2 Ru at 2.713, 4 Ru at 2.747, 4 Ru at 2.896", "move_off_the_site_ang": 0.01, "bader_charge_e": 0.73, "moment_muB": 3.31, "segregation_on_the_coarser_mesh_eV": -0.059}}, {"height_ang": -1.89, "segregation_energy_eV": {"r2SCAN": -0.061}, "r2SCAN": {"without_the_guest": {"neighbours_ang": "3 Ru at 2.609, 1 Ru at 2.675, 2 Ru at 2.685, 2 Ru at 2.704, 2 Ru at 2.716, 2 Ru at 2.726", "bader_charge_e": -0.01}, "neighbours_ang": "1 Ru at 2.586, 2 Ru at 2.615, 1 Ru at 2.674, 2 Ru at 2.683, 2 Ru at 2.708, 2 Ru at 2.718, 2 Ru at 2.752", "move_off_the_site_ang": 0.04, "bader_charge_e": 0.7, "moment_muB": 3.15, "segregation_on_the_coarser_mesh_eV": -0.074}}, {"height_ang": -8.07, "segregation_energy_eV": {"r2SCAN": 0.009}, "r2SCAN": {"without_the_guest": {"neighbours_ang": "6 Ru at 2.642, 6 Ru at 2.705", "bader_charge_e": 0.0}, "neighbours_ang": "6 Ru at 2.648, 6 Ru at 2.707", "move_off_the_site_ang": 0.0, "bader_charge_e": 0.69, "moment_muB": 3.11, "segregation_on_the_coarser_mesh_eV": 0.008}}, {"height_ang": -8.41, "role": "the reference", "stands_at_eV": 0.0, "r2SCAN": {"without_the_guest": {"neighbours_ang": "6 Ru at 2.643, 4 Ru at 2.702, 2 Ru at 2.705", "bader_charge_e": 0.0}, "neighbours_ang": "6 Ru at 2.648, 2 Ru at 2.700, 4 Ru at 2.707", "move_off_the_site_ang": 0.0, "bader_charge_e": 0.7, "moment_muB": 3.11}}], "relaxation_volume_at_the_reference_from_the_cell's_pressure_r2SCAN_ang3": -0.3, "clean_fault_r2SCAN": {"energy_mJ_per_m2": 589, "expansion_along_the_normal_ang": 0.06, "volume_for_each_site_ang3": 13.55}, "perfect_crystal_r2SCAN": {"space_group": "P6_3/mmc (194)", "unstrained_cell_to_which_the_indices_refer": {"a_ang": 2.704, "b_ang": 2.704, "c_ang": 4.263, "alpha": 90.0, "beta": 90.0, "gamma": 120.0}, "bulk_modulus_at_fixed_shape_and_sites_GPa": 338}, "structures_r2SCAN": {"about": "The atoms are those nearest the guest, in Å from it, with z along the fault's normal.", "cell_ang": [[0.0, -9.727, 0.0], [9.465, 4.864, 0.0], [0.0, 0.0, 37.078]], "at_a_height_of_0.0_ang": ["Mn 0.000 0.000 0.000", "Ru 0.000 -1.111 -2.252", "Ru 0.000 -1.111 2.252", "Ru 1.360 1.183 -1.893", "Ru 1.360 1.183 1.893", "Ru -1.360 1.183 -1.893", "Ru -1.360 1.183 1.893", "Ru 1.332 -2.257 0.000", "Ru 0.000 2.621 0.000", "Ru -1.332 -2.257 0.000", "Ru 2.691 -0.016 0.000", "Ru -2.691 -0.016 0.000", "Ru 2.700 -1.102 -2.274", "Ru 2.700 -1.102 2.274", "Ru -2.700 -1.102 -2.274", "Ru -2.700 -1.102 2.274", "Ru -2.704 2.604 0.000", "Ru 2.704 2.604 0.000", "Ru 0.000 -3.675 -1.873", "Ru 0.000 -3.675 1.873", "Ru 1.350 0.020 -4.292", "Ru 1.350 0.020 4.292", "Ru -1.350 0.020 -4.292", "Ru -1.350 0.020 4.292", "Ru 0.000 2.271 -3.970", "Ru 0.000 2.271 3.970", "Ru -1.351 3.761 -2.274", "Ru -1.351 3.761 2.274", "Ru 1.351 3.761 -2.274", "Ru 1.351 3.761 2.274"], "at_the_reference": ["Mn 0.000 0.000 0.000", "Ru 1.348 2.252 0.348", "Ru 0.000 1.130 2.395", "Ru -1.347 -1.500 -1.716", "Ru 1.347 -1.500 -1.716", "Ru -1.348 2.252 0.348", "Ru 0.000 -2.630 0.330", "Ru -1.355 -1.122 2.049", "Ru 1.355 -1.122 2.049", "Ru 2.705 -0.001 0.002", "Ru -2.705 -0.001 0.002", "Ru 1.351 1.128 -2.059", "Ru -1.351 1.128 -2.059", "Ru -2.703 -2.614 0.341", "Ru 2.703 -2.614 0.341", "Ru 2.701 1.117 2.390", "Ru 0.000 -0.367 -3.758", "Ru -2.701 1.117 2.390", "Ru 0.000 3.368 -1.713", "Ru 0.000 3.733 2.043", "Ru 0.000 -3.729 -2.051", "Ru 1.351 -0.010 4.437", "Ru -1.351 -0.010 4.437", "Ru -1.352 -3.745 2.394", "Ru 1.352 -3.745 2.394", "Ru -2.705 -0.367 -3.762", "Ru 2.705 -0.367 -3.762", "Ru 4.056 2.247 0.341", "Ru -4.056 2.247 0.341", "Ru -4.057 -1.491 -1.715"]}, "notes_on_the_results": {"doubts": ["In PBEsol the largest moments at the main sites are 1.47, 1.16 and 2.11 μB, unlike r²SCAN's, so its energies are of another magnetic state."]}, "run_times": ["r²SCAN relaxation of the perfect crystal, in the DFT code (2 atoms): 19 s on 8 vCPUs (AMD EPYC).", "a search of a boundary's structures on the learned potential PET-MAD (36 atoms): 39 s on 16 vCPUs (Intel Xeon).", "r²SCAN relaxation of a fault, with single points of it and of the perfect crystal, in the DFT code (36 atoms): 875 s on 16 vCPUs (AMD EPYC).", "a search of a guest's sites and forms on the learned potential PET-MAD (252 atoms): 99 s on 16 vCPUs (AMD EPYC).", "r²SCAN runs of the wide cell without a guest, in the DFT code, 2 runs (252 atoms): 1,239 to 3,319 s each on 16 vCPUs (Intel Xeon, Intel Xeon Platinum 8488C).", "r²SCAN relaxation and single point of a guest at one site, in the DFT code (252 atoms): 3,485 s on 32 vCPUs (AMD EPYC).", "r²SCAN relaxation and single point of a guest at one site, in the DFT code, 4 runs (252 atoms): 159 to 179 s each on one H100.", "PBEsol search for the perfect crystal's volume, in the DFT code (2 atoms): 7 s on 8 vCPUs (AMD EPYC).", "PBEsol single points on r²SCAN's structures, in the DFT code, 3 runs (252 atoms): 55 to 82 s each on one H100.", "RPBE search for the perfect crystal's volume, in the DFT code (2 atoms): 9 s on 8 vCPUs (AMD EPYC).", "RPBE single points on r²SCAN's structures, in the DFT code, 3 runs (252 atoms): 59 to 71 s each on one H100."]}